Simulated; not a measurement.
{"series": "Single impacts of Ar on bare W(110), after adding 14.2 F per nm², along the normal, aimed at point 1 of an evenly scattered sequence", "what_changes": "the impact's energy", "about": "These values are gathered from the members' own records, and the series may have further members that aren't given here. A pair of members is compared in the methods that have both. The methods disagree on it if two put it in opposite orders, each by more than any stated margin, and it's otherwise too close to tell if one is within that margin. Signs are counted likewise. A percentage is null where the mean size is within the margin. Agreement between methods doesn't show that they're right.", "quantities": [{"quantity": "the share of its energy that the projectile takes away, in %", "methods_and_checks": ["Each value is from one trajectory of a neutral atom into a slab at rest, by Born–Oppenheimer dynamics in VASP in the functional that is named. It hasn't been checked against measurements. The periodic cells are small, which can change what leaves and the damage. Such cells were tested against much larger ones with Ar, on a learned potential. Where either cell lost an atom off its top, both lost as many in about 70%. The counts of broken bonds differed by 28% of their mean. Bonds are judged by distance."], "members": [{"member": "15 eV", "note": "In r²SCAN: The Ar is reflected, and keeps 4.88 eV (32.6% of its energy). Nothing else leaves within 299 fs. No bond is left broken or new.", "r²SCAN": 32.6}, {"member": "25 eV", "note": "In r²SCAN: The Ar is reflected, and keeps 5.25 eV (21.0% of its energy). Nothing else leaves within 537 fs. No bond is left broken or new.", "r²SCAN": 21.0}]}, {"quantity": "the projectile's greatest depth beneath the host's highest atom, in Å", "methods_and_checks": ["Each value is from one trajectory of a neutral atom into a slab at rest, by Born–Oppenheimer dynamics in VASP in the functional that is named. It hasn't been checked against measurements."], "members": [{"member": "15 eV", "r²SCAN": -1.37}, {"member": "25 eV", "r²SCAN": -0.92}]}, {"quantity": "the greatest kinetic energy of any of the slab's atoms, in eV", "methods_and_checks": ["Each value is from one trajectory of a neutral atom into a slab at rest, by Born–Oppenheimer dynamics in VASP in the functional that is named. It hasn't been checked against measurements."], "members": [{"member": "15 eV", "r²SCAN": 3.35}, {"member": "25 eV", "r²SCAN": 5.22}]}, {"quantity": "the potential energy at the step with the greatest force on the projectile, in eV", "methods_and_checks": ["Single points in VASP on structures from one r²SCAN trajectory for each member, counted from the slab at rest and the projectile far away. All the methods share those structures, and what an impact leaves is partly chance, so their agreement doesn't make a jump between members a trend. No such energy has been checked against a measurement."], "members": [{"member": "15 eV", "r²SCAN": 8.94, "r²SCAN+rVV10": 8.65, "PBEsol": 8.2, "RPBE": 9.88}, {"member": "25 eV", "r²SCAN": 14.95, "r²SCAN+rVV10": 14.65, "PBEsol": 13.82, "RPBE": 16.1}], "agreement": {"margin": 0.2, "all methods": {"on_each_member's_sign": {"agree": 2, "disagree": 0}, "on_each_pair's_order": {"agree": 1, "disagree": 0}}, "r²SCAN+rVV10 against r²SCAN": {"on_each_member's_sign": {"agree": 2, "disagree": 0}, "on_each_pair's_order": {"agree": 1, "disagree": 0}, "mean_difference": -0.295, "mean_absolute_difference_as_percent_of_the_mean_size": 2.5, "mean_absolute_difference_in_changes_between_members_as_percent_of_their_mean_size": 0.2}, "PBEsol against r²SCAN": {"on_each_member's_sign": {"agree": 2, "disagree": 0}, "on_each_pair's_order": {"agree": 1, "disagree": 0}, "mean_difference": -0.935, "mean_absolute_difference_as_percent_of_the_mean_size": 7.8, "mean_absolute_difference_in_changes_between_members_as_percent_of_their_mean_size": 6.5}, "RPBE against r²SCAN": {"on_each_member's_sign": {"agree": 2, "disagree": 0}, "on_each_pair's_order": {"agree": 1, "disagree": 0}, "mean_difference": 1.05, "mean_absolute_difference_as_percent_of_the_mean_size": 8.7, "mean_absolute_difference_in_changes_between_members_as_percent_of_their_mean_size": 3.5}}}]}